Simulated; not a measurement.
{"formula": "Y3SbO7", "space_group": "P-1", "property": "Bader charges", "method": {"name": "r²SCAN, with Bader's analysis of the density", "program": "our DFT code", "known_error": "In our tests on over 100 crystals, our DFT code's and VASP's mean charges of an element differed by 0.01 e in the median, and by about 0.3 e at most, in perchlorates, where our DFT code's match a calculation with all the electrons."}, "notes": ["Sites are numbered by element in the order of the structure's list, and are given only where an element's atoms differ by 0.05 e or more.", "A Bader charge is not an oxidation state: in a salt it's usually smaller, and in an alloy it also counts how the atoms share the space.", "Our own script averages the atoms' charges, and gives any maximum of the density on a bond between two like atoms of a non-metal or metalloid to those atoms.", "The values leave out spin–orbit coupling.", "The remaining notes are on the crystal's structure and ground state.", "The gap in r²SCAN is typically 20 to 30% too narrow, by our tests."], "structure": {"cell": {"a": 6.373, "b": 6.429, "c": 7.508, "alpha": 73.21, "beta": 89.81, "gamma": 81.93}, "sites": [["Y", "2i", 0.262, 0.4721, 0.3858], ["Y", "2i", 0.2647, 0.4652, 0.8831], ["Y", "2i", 0.4602, 0.9947, 0.2514], ["Sb", "1a", 0, 0, 0], ["Sb", "1b", 0, 0, 0.5], ["O", "2i", 0.0713, 0.6684, 0.6106], ["O", "2i", 0.0758, 0.6788, 0.047], ["O", "2i", 0.0971, 0.9356, 0.2669], ["O", "2i", 0.2886, 0.0635, 0.5165], ["O", "2i", 0.2902, 0.0664, 0.9528], ["O", "2i", 0.4412, 0.3513, 0.1656], ["O", "2i", 0.4548, 0.3612, 0.6573]], "relaxed_in": "r²SCAN", "starting_structure": "a guess, made by putting other elements into another crystal's structure, and relaxing or resizing it with learned potentials"}, "values": {"mean_charges_e": {"Y": 2.25, "Sb": 3.07, "O": -1.4}, "charges_of_unlike_sites_e": {"O1": -1.42, "O2": -1.4, "O3": -1.37, "O4": -1.38, "O5": -1.39, "O6": -1.45, "O7": -1.43}, "mean_basin_volumes_Å3": {"Y": 12.5, "Sb": 9.1, "O": 14.2}}, "ground_state": {"method": "r²SCAN", "program": "our DFT code", "energy_above_hull_meV_per_atom": 0, "magnetic_order": "none"}, "run_times": {"this_property": ["Our DFT code, r²SCAN single point with Bader charges (22 atoms, 144 k-points): 19 s on 16 vCPUs (AMD EPYC)."]}}